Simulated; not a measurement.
{"property": "the binding of an adsorbed atom to a step, and its effect on the step's energy", "crystal": "fcc Cu", "terrace": "(111)", "step": "the A step (close-packed, with a square microfacet)", "guest": "F", "series": ["Adsorbed atoms at the A step (close-packed, with a square microfacet) on Cu(111), by the guest", "F adsorbed at steps, by the surface and its step"], "method": "Plane-wave PAW DFT in VASP 6.6.1, in r²SCAN+rVV10, PBEsol and RPBE, with the datasets F and Cu (made for PBE), a cutoff of 400 eV and 0.3 eV of first-order Methfessel–Paxton smearing, from which the energies are extrapolated to none. In rVV10, b is 11.95. PBEsol relaxed the atoms, keeping their symmetry, until no force passed 0.017 eV/Å, with rough real-space projectors and 8 k-points in the whole zone. Each method's energy is a single point on that structure, stretched to the method's own bulk lattice, on 21 k-points in PBEsol and as dense a mesh in the others. The runs have no spin. There is no spin–orbit, zero-point or thermal term. No reconstruction was tried, though some real faces and edges have one. The slab is a (557) vicinal face of 84 atoms, about 5 layers thick with its lowest 42 atoms held, whose terraces are 12.4 Å wide. It has one guest in each 7.6 Å along the steps. All sites share that cell and k-mesh, and the single points have a dipole correction.", "definitions": "The guest was relaxed from 4 hollow, bridge and top sites in the terrace's middle, and from 7 at the step: the hollows beside its edge or its foot, which is the lower terrace's first bare row, and the edge's bridges and tops. Starts that ended alike are listed once, and one that slid to a repeat of a terrace's site nearer to a step is left out, though it can lie lower. Up to three sites at each place, within 0.15 eV of its lowest, then had each method's single point. No vibrations were calculated, so some sites may be saddles. Sites under the surface, at kinks or in place of a host's atom weren't tried, and may lie lower. The binding is the lowest energy in the terrace's middle less the lowest at the step, so a positive one means that the guest gathers at steps. The ratio of occupancies is the Boltzmann factor of that alone, for dilute guests in equilibrium. The change in the step's energy is for moving one guest from the terraces to each 7.6 Å of step. Distances are PBEsol's, with the edge and the terrace's plane taken at the unrelaxed sites, and neighbours' coordinates are along the step, across it towards the lower terrace, and up from the terrace. A change in the work function is from the clean slab's, is converged only to about 0.04 eV, and is left out where a run's density hadn't settled enough for that.", "known_errors": "This method missed our check against 30 observations of whether a guest gathers at steps, which asked it to beat always guessing steps. The sign of r²SCAN+rVV10's binding was right in 27 of the 29 that it was run on, and PBEsol's and RPBE's in 28 of 30, exactly as many as by that guess. Every wrong sign was that of a binding within about 0.06 eV of zero, and r²SCAN+rVV10's for Fe in Pt compared unlike magnetic states. The test is weak: only two of the observed guests stay on terraces, several were seen as rows and not as single atoms, and it doesn't test the binding's size. Those counts are for our usual k-mesh. On a denser one, r²SCAN+rVV10's binding of S on Cu(100) goes from just under zero to 0.02 eV, which makes that sign wrong too. The cell's size is the largest numerical error that we found. In PBEsol tests of guests on Cu, Mo and Ru, terraces about 1.5 times as wide moved the binding by 0.01 to 0.12 eV, which is 5 to 40% of those over 0.1 eV. From five to seven layers, that of Cu in Mo ranged from 0.30 to 0.35 eV. From five to eight, that of In in Cu fell from 0.13 to 0.09 eV, though on a denser k-mesh only from 0.11 to 0.10. Denser meshes moved four guests' bindings by at most 0.02 eV (17%), but that of S on a thinner slab of Cu(100) from 0.03 to 0.06 eV. For 40 guests on Cu and Ag that we chose for their sensitivity to the mesh, one 1.4 times as dense each way as our usual one moved the bindings by a median of 0.03 eV and by at most 0.05 eV, and those over 0.1 eV by 4 to 30%. On Al, a mesh 1.7 times as dense each way as our usual one moved them by up to 0.05 eV, which took that of Ag from 0.25 to 0.20 eV (20%). Relaxing in each method moved those of In and O on Cu, which have no spin, by under 0.01 eV (5%). In r²SCAN+rVV10 it lowered that of Mo in Cu, whose moment differs between methods, by 0.03 eV (19%). Randomly moved starts found no lower site in four cases.", "binding_to_the_step_eV": {"r²SCAN+rVV10": 0.36, "PBEsol": 0.39, "RPBE": 0.4}, "agreement": "The methods agree on its sign, and their range is 11% of their mean.", "lowest_at_the_step": {"r²SCAN+rVV10": "site 4", "PBEsol": "site 4", "RPBE": "site 4"}, "check_of_the_k_mesh": "On the relaxations' mesh, which is about 1.5 times as coarse each way, PBEsol's binding changes by +47 meV (12%), and its energies relative to the terrace by up to 47 meV.", "log10_of_the_ratio_of_the_best_step_site's_occupancy_to_the_best_terrace_site's": {"25 °C": {"r²SCAN+rVV10": 6.1, "PBEsol": 6.6, "RPBE": 6.8}, "200 °C": {"r²SCAN+rVV10": 3.8, "PBEsol": 4.1, "RPBE": 4.3}, "400 °C": {"r²SCAN+rVV10": 2.7, "PBEsol": 2.9, "RPBE": 3.0}}, "change_in_the_step's_energy_at_this_coverage_meV_per_ang": {"r²SCAN+rVV10": -47, "PBEsol": -51, "RPBE": -51}, "clean_step_energy_from_thicker_slabs_meV_per_ang": {"r²SCAN+rVV10": 132, "PBEsol": 125, "RPBE": 91}, "sites": [{"site": 1, "place": "on the terrace, in an fcc hollow", "nearest_atoms": "3 Cu of the terrace at 2.06 to 2.07 Å", "above_the_terrace's_plane_ang": 1.4, "energy_relative_to_the_lowest_on_the_terrace_eV": {"r²SCAN+rVV10": 0.0, "PBEsol": 0.0, "RPBE": 0.0}, "neighbours_from_the_guest_ang": ["Cu 0.00 1.50 -1.41", "Cu -1.32 -0.76 -1.40", "Cu 1.32 -0.76 -1.40", "Cu 0.00 -2.93 -1.45", "Cu -2.55 1.46 -1.47", "Cu 2.55 1.46 -1.47"]}, {"site": 2, "place": "on the terrace, in an hcp hollow", "nearest_atoms": "3 Cu of the terrace at 2.07 to 2.08 Å", "above_the_terrace's_plane_ang": 1.44, "energy_relative_to_the_lowest_on_the_terrace_eV": {"r²SCAN+rVV10": 0.04, "PBEsol": 0.03, "RPBE": 0.04}, "change_in_the_work_function_eV": {"PBEsol": 0.16}}, {"site": 3, "place": "on the terrace, in an hcp hollow", "nearest_atoms": "3 Cu of the terrace at 2.08 Å", "above_the_terrace's_plane_ang": 1.45, "energy_relative_to_the_lowest_on_the_terrace_eV": {"r²SCAN+rVV10": 0.06, "PBEsol": 0.05, "RPBE": 0.04}}, {"site": 4, "place": "at the step", "nearest_atoms": "2 Cu of the edge at 1.93 Å", "beyond_the_edge_ang": 0.61, "above_the_edge_ang": 1.19, "energy_relative_to_the_lowest_on_the_terrace_eV": {"r²SCAN+rVV10": -0.36, "PBEsol": -0.39, "RPBE": -0.4}, "neighbours_from_the_guest_ang": ["Cu -1.31 -0.67 -1.24", "Cu 1.31 -0.67 -1.24", "Cu 0.00 -2.87 -1.29"]}, {"site": 5, "place": "at the step, in an fcc hollow", "nearest_atoms": "1 Cu of the edge at 2.03 Å and 2 Cu of the terrace at 2.10 Å", "beyond_the_edge_ang": -1.38, "above_the_edge_ang": 1.38, "energy_above_this_place's_lowest_in_the_relaxations_eV": {"PBEsol": 0.34}}, {"site": 6, "place": "at the step, in an hcp hollow", "nearest_atoms": "2 Cu of the terrace at 2.05 Å and 1 Cu of the foot at 2.18 Å", "beyond_the_edge_ang": 3.1, "above_the_edge_ang": -0.58, "energy_above_this_place's_lowest_in_the_relaxations_eV": {"PBEsol": 0.54}}, {"site": 7, "place": "at the step", "nearest_atoms": "1 Cu of the edge at 1.80 Å", "beyond_the_edge_ang": 0.82, "above_the_edge_ang": 1.51, "energy_above_this_place's_lowest_in_the_relaxations_eV": {"PBEsol": 0.58}}, {"site": 8, "place": "at the step, in an fcc hollow", "nearest_atoms": "1 Cu of the terrace at 2.05 Å and 2 Cu of the foot at 2.17 Å", "beyond_the_edge_ang": 2.34, "above_the_edge_ang": -0.53, "energy_above_this_place's_lowest_in_the_relaxations_eV": {"PBEsol": 0.62}}], "clean_slab_in_PBEsol": {"work_function_eV": 4.79, "atom_of_the_terrace": {"neighbours_within_3.0_ang": 9, "filled_d_states'_centre_relative_to_the_Fermi_level_eV": -2.6}, "atom_of_the_foot": {"neighbours_within_3.0_ang": 10, "filled_d_states'_centre_relative_to_the_Fermi_level_eV": -2.67}, "atom_of_the_edge": {"neighbours_within_3.0_ang": 7, "filled_d_states'_centre_relative_to_the_Fermi_level_eV": -2.42}}, "bulk_lattices_ang": {"r²SCAN+rVV10": {"a": 3.571}, "PBEsol": {"a": 3.57}, "RPBE": {"a": 3.677}}, "run_times": ["r²SCAN+rVV10 fit of a bulk lattice, in VASP (1 atoms): 269 s on 16 vCPUs (AMD EPYC).", "PBEsol fit of a bulk lattice, in VASP (1 atoms): 50 s on 16 vCPUs (AMD EPYC).", "RPBE fit of a bulk lattice, in VASP (1 atoms): 55 s on 16 vCPUs (AMD EPYC).", "PBEsol relaxation of a slab, in VASP (28 atoms): 550 s on 16 vCPUs (AMD EPYC).", "PBEsol relaxation of a slab, in VASP, 11 runs (85 atoms): 979 to 4,189 s each on 32 vCPUs (AMD EPYC, Intel Xeon).", "PBEsol relaxation of a slab, in VASP, which ended unfinished, 4 runs (85 atoms): 1,719 to 3,744 s each on 32 vCPUs (AMD EPYC).", "PBEsol single point of a slab, in VASP, 6 runs (84 to 85 atoms): 830 to 1,682 s each on 32 vCPUs (AMD EPYC, Intel Xeon).", "r²SCAN+rVV10 single point of a slab, in VASP, 4 runs (85 atoms): 1,346 to 2,609 s each on 32 vCPUs (AMD EPYC).", "RPBE single point of a slab, in VASP, 4 runs (85 atoms): 784 to 1,539 s each on 32 vCPUs (AMD EPYC, Intel Xeon)."]}